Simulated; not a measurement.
{"formula": "LaScTe3", "space_group": "Pnma", "property": "lattice thermal conductivity", "of": {"temperature_K": 300}, "method": {"name": "the phonons' Boltzmann equation with three-phonon, four-phonon and isotope scattering, and wave-like tunnelling between branches, on forces from r²SCAN+rVV10", "program": "The DFT code, phono3py 4.13 and FourPhonon 1.3, with our own scripts for the force constants", "known_error": "In our test of r²SCAN near 300 K on 44 crystals that are bonded in three dimensions, it lay typically 13% above single crystals' measured values and 50% above polycrystals', and one in ten was off by a factor of 2."}, "notes": ["La and Sc are ordered here on sites with like surroundings, over which a real sample may mix them at random. The conductivity is the ordered model's. Scattering by disorder is left out, so the disordered alloy's may be several times lower, above all where it mixes unlike masses.", "The conductivity is a mean over directions, for the perfect lattice as it is at 0 K, whether or not that survives to this temperature.", "The force constants were fitted to the forces in 70 randomly displaced supercells, with Born charges found by perturbation theory with r²SCAN.", "The strongest bonds set the cubic forces' share, which says little of a loosely held atom.", "The carriers' medians are weighted by the heat that each mode carries, and that of the free path needn't be the product of the other two. These medians follow whichever modes still carry the heat, so more scattering can raise them.", "Branches are counted from the lowest at each wavevector.", "The phonons' mesh has 315 wavevectors, and a listed mode's share of the heat is that of all its equivalent wavevectors together. The modes nearest Γ also stand for the longer waves that the mesh misses, so their shares, and those of the lowest frequencies, depend on the mesh.", "Tunnelling between branches is in the conductivity, and is left out of the shares of the heat and of the medians.", "An element's sites are numbered in the order in which the structure lists them.", "Wavevectors q are in the reciprocal axes of the conventional cell.", "The values leave out spin–orbit coupling.", "The remaining notes are on the crystal's structure and ground state.", "Without spin–orbit coupling, a narrow gap in r²SCAN+rVV10 of a compound of Sb, Te, Hg or Tl can be too wide as well as too narrow.", "With spin–orbit coupling a gap in r²SCAN+rVV10 is usually too narrow, so it needn't be nearer the real one than the gap without."], "caution": "The crystal's structure or ground state is in some doubt; see the notes after the results.", "values": {"conductivity_W_per_m_K": 1.2, "conductivity_by_axis_W_per_m_K": {"a": 1.5, "b": 1.1, "c": 0.97}, "isotopically_pure_conductivity_W_per_m_K": 1.2, "conductivity_in_100_nm_grains_W_per_m_K": 0.94, "conductivity_by_axis_within_one_100_nm_grain_W_per_m_K": {"a": 1.1, "b": 0.92, "c": 0.76}, "frequency_below_which_heat_is_carried_in_100_nm_grains_cm-1": {"50%": 48, "90%": 132}, "percent_of_heat_by_the_lowest_three_branches_in_100_nm_grains": 39, "lattice_thermal_diffusivity_mm2_per_s": 0.93, "isochoric_heat_capacity_MJ_per_m3_K": 1.27, "heat_carriers": {"median_free_path_nm": 12, "median_speed_km_per_s": 1.5, "median_lifetime_ps": 8.5, "percent_of_heat_capacity_that_carries_half_the_heat": 1.2}, "frequency_below_which_heat_is_carried_cm-1": {"50%": 33, "90%": 121}, "percent_of_heat_by_frequency_cm-1": {"0 to 20": 23, "20 to 40": 34, "40 to 60": 10, "60 to 80": 9, "80 to 100": 8, "100 to 120": 5, "120 to 140": 4, "140 to 160": 1, "160 to 180": 0, "over 180": 5}, "percent_of_heat_by_branch": {"1": 16, "2": 17, "3": 18, "4": 6, "5": 2, "6": 1, "7 to 60": 40}, "modes_that_carry_the_most_heat": [{"branch": 3, "at": "q = (0, 0, 1/9)", "equivalent_wavevectors": 2, "frequency_cm-1": 17, "speed_km_per_s": 3.1, "lifetime_ps": 68, "percent_of_heat": 4.3}, {"branch": 3, "at": "q = (1/7, 0, 0)", "equivalent_wavevectors": 2, "frequency_cm-1": 24, "speed_km_per_s": 4.0, "lifetime_ps": 34, "percent_of_heat": 4.2}, {"branch": 1, "at": "q = (1/7, 0, 1/9)", "equivalent_wavevectors": 4, "frequency_cm-1": 14, "speed_km_per_s": 1.8, "lifetime_ps": 74, "percent_of_heat": 3.1}, {"branch": 4, "at": "q = (1/7, 1/5, 0)", "equivalent_wavevectors": 4, "frequency_cm-1": 33, "speed_km_per_s": 3.6, "lifetime_ps": 13, "percent_of_heat": 2.3}, {"branch": 2, "at": "q = (1/7, 0, 0)", "equivalent_wavevectors": 2, "frequency_cm-1": 14, "speed_km_per_s": 2.3, "lifetime_ps": 52, "percent_of_heat": 2.2}, {"branch": 4, "at": "q = (1/7, 1/5, 1/9)", "equivalent_wavevectors": 8, "frequency_cm-1": 36, "speed_km_per_s": 3.0, "lifetime_ps": 9.7, "percent_of_heat": 2.1}, {"branch": 3, "at": "q = (1/7, 0, 1/9)", "equivalent_wavevectors": 4, "frequency_cm-1": 30, "speed_km_per_s": 3.5, "lifetime_ps": 13, "percent_of_heat": 2.1}, {"branch": 3, "at": "q = (0, 1/5, 1/9)", "equivalent_wavevectors": 4, "frequency_cm-1": 27, "speed_km_per_s": 3.1, "lifetime_ps": 15, "percent_of_heat": 1.9}], "heat_capacity_weighted_anharmonic_linewidth_percent_of_frequency": 2.0, "cubic_forces_at_classical_thermal_displacements_percent_of_harmonic": 19, "four_phonon_percent_of_heat_carrying_phonons_scattering": 15, "tunnelling_percent_of_conductivity": 15}, "structure": {"cell": {"a": 8.122, "b": 10.736, "c": 7.233}, "sites": [["La", "4c", 0.1159, 0.25, 0.4497], ["Sc", "4a", 0, 0, 0], ["Te", "4c", 0.4699, 0.25, 0.6372], ["Te", "8d", 0.1805, 0.5607, 0.6647]], "relaxed_in": "r²SCAN+rVV10", "starting_structure": "a guess, made by putting other elements into another crystal's structure, and relaxing or resizing it with learned potentials"}, "ground_state": {"method": "r²SCAN+rVV10", "program": "dft", "energy_above_hull_meV_per_atom": 2, "magnetic_order": "none"}, "notes_on_the_results": {"notes": ["The conductivity would be 17% higher without four-phonon scattering, and unchanged in the relaxation-time approximation.", "Our own correction for the longest sound waves, which phono3py's mesh samples poorly, gives 12% of the conductivity.", "The grains' walls are taken to scatter every phonon. The conductivity in grains includes 0.18 W/(m K) of tunnelling, which was calculated again with the walls' scattering added to the modes' widths. The values by axis within one grain include tunnelling.", "Tunnelling isn't calculated again for the mean values without four-phonon scattering and with one isotope of each element, but is held at 0.18 W/(m K).", "By the fitted force constants, the lowest optical mode at Γ is 29 cm⁻¹, with 66% of its kinetic energy on Te (58% on Te2) and 26% on La; and the lowest mode of the waves that double the cell, at q = (0, 1/2, 1/2), is 23 cm⁻¹, with 58% of its kinetic energy on Te (36% on Te1 and 22% on Te2) and 39% on La. Under 40 cm⁻¹ the fit can be off by tens of cm⁻¹, and can hide a weak instability. A mode can be low because its atoms are heavy, so these shares needn't show which atom is held most loosely.", "A separate calculation of its harmonic spectrum, by frozen waves, found no imaginary mode at its own wavevectors.", "The remaining notes are on the crystal's structure and ground state.", "Learned potentials relaxed some other structures of this formula and put them higher, and DFT didn't calculate them, so one may still be lower.", "The ground state's band edges weren't searched for again with spin–orbit coupling, so its gap with that may be too wide."]}, "run_times": {"this_property": ["Drawing of randomly displaced supercells: 1 s on 4 vCPUs (AMD EPYC).", "r²SCAN+rVV10 single point, 74 runs: from 15 s (60 atoms, 4 k-points) to 2.0 min (60 atoms, 18 k-points) on 16 vCPUs, summing to 43 min.", "r²SCAN DFPT permittivity and Born charges with their ground state (20 atoms, 36 k-points, further k-points of its own for the field's response): 3.5 min on 16 vCPUs (AMD EPYC).", "phono3py and FourPhonon, phonon Boltzmann transport with three-phonon scattering and randomly sampled four-phonon processes, after a fit of force constants to given forces (20 atoms, 315 three-phonon q-points): 5.9 min on 16 vCPUs (AMD EPYC).", "Together these used 14 vCPU-hours."]}}